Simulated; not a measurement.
{"series": "Wet etching by HF₂⁻, with 3 further water molecules: Ge–OSiH₃, with OH or F on the centre", "what_changes": "the number of F groups on the centre", "about": "These values are gathered from the members' own records, and the series may have further members that aren't given here. A pair of members is compared in the methods that have both. The methods disagree on it if two put it in opposite orders, each by more than any stated margin, and it's otherwise too close to tell if one is within that margin. Signs are counted likewise. A percentage is null where the mean size is within the margin. Agreement between methods doesn't show that they're right.", "quantities": [{"quantity": "the free-energy barrier at 25 °C, in kJ/mol, as the largest rise from the separate reactants, their complex or an intermediate", "methods_and_checks": ["Each cluster is a free molecule, whose name gives the bond that breaks after a dash, or as atoms 1 and 2 of its SMILES, and one step's rate isn't a film's etch rate. The functionals' values are def2-TZVPD single points by PySCF 2.15.1, in SMD water unless another continuum is named, on B3LYP-D4's structures, which a learned potential proposed, and with B3LYP-D4's vibrations. Any CCSD(T) is Psi4 1.11's DLPNO, with MP2's correction to the basis limit and ωB97M-V's solvation. The separate reactants are the cluster alone, and the etchant with its waters, each at 1 mol/L but for water, which is pure. Every method's barrier is along the path whose top is the lowest found by ωB97M-V, though it may start from a minimum beside that path, and every method's highest free energy is on that same path, which needn't be the lowest by the other methods. These calculations missed their check against measurements. ωB97M-V's barriers are 13 kJ/mol (17%) off on average for molecules in water, and order 49 of 53 clearly different pairs rightly, but its differences are about as far off as the measured ones are large. Against films' etch rates it's 27 kJ/mol (30%) off for Si, Ge and their compounds, and 44 (54%) too low for metals' oxides. It orders only 24 of 35 clear pairs of films rightly, and wrongly makes nitride faster than silica in dilute HF, and Ge slower than Si in H₂O₂."], "members": [{"member": "Ge(OH)₃–OSiH₃", "note": "Associative. Its record lists a doubt.", "ωB97M-V": 42.8, "PBE0-D3(BJ)": 43.2, "r²SCAN-D4": 30.4, "LC-ωPBE-D3(BJ)": 52.6, "CCSD(T)": 54.3, "ωB97M-V in C-PCM": 32.8}, {"member": "Ge(OH)₂F–OSiH₃", "note": "Associative.", "ωB97M-V": 31.0, "PBE0-D3(BJ)": 35.5, "r²SCAN-D4": 31.3, "LC-ωPBE-D3(BJ)": 36.2, "ωB97M-V in C-PCM": 35.8}, {"member": "Ge(OH)F₂–OSiH₃", "note": "Associative.", "ωB97M-V": 45.6, "PBE0-D3(BJ)": 41.5, "r²SCAN-D4": 46.8, "LC-ωPBE-D3(BJ)": 44.6, "ωB97M-V in C-PCM": 42.8}, {"member": "GeF₃–OSiH₃", "note": "Associative.", "ωB97M-V": 46.7, "PBE0-D3(BJ)": 43.4, "r²SCAN-D4": 49.8, "LC-ωPBE-D3(BJ)": 48.8, "ωB97M-V in C-PCM": 45.4}], "agreement": {"margin": 4.0, "all methods": {"on_each_member's_sign": {"agree": 4, "disagree": 0}, "on_each_pair's_order": {"agree": 2, "disagree": 1, "too_close_to_tell": 3}}, "PBE0-D3(BJ) against ωB97M-V": {"on_each_member's_sign": {"agree": 4, "disagree": 0}, "on_each_pair's_order": {"agree": 3, "disagree": 0, "too_close_to_tell": 3}, "mean_difference": -0.625, "mean_absolute_difference_as_percent_of_the_mean_size": 7.4, "mean_absolute_difference_in_changes_between_members_as_percent_of_their_mean_size": 59.1}, "r²SCAN-D4 against ωB97M-V": {"on_each_member's_sign": {"agree": 4, "disagree": 0}, "on_each_pair's_order": {"agree": 2, "disagree": 0, "too_close_to_tell": 4}, "mean_difference": -1.95, "mean_absolute_difference_as_percent_of_the_mean_size": 10.2, "mean_absolute_difference_in_changes_between_members_as_percent_of_their_mean_size": 95.0}, "LC-ωPBE-D3(BJ) against ωB97M-V": {"on_each_member's_sign": {"agree": 4, "disagree": 0}, "on_each_pair's_order": {"agree": 3, "disagree": 0, "too_close_to_tell": 3}, "mean_difference": 4.03, "mean_absolute_difference_as_percent_of_the_mean_size": 10.9, "mean_absolute_difference_in_changes_between_members_as_percent_of_their_mean_size": 71.1}, "ωB97M-V in C-PCM against ωB97M-V": {"on_each_member's_sign": {"agree": 4, "disagree": 0}, "on_each_pair's_order": {"agree": 2, "disagree": 0, "too_close_to_tell": 4}, "mean_difference": -2.33, "mean_absolute_difference_as_percent_of_the_mean_size": 11.4, "mean_absolute_difference_in_changes_between_members_as_percent_of_their_mean_size": 92.0}}}, {"quantity": "the path's highest free energy above the separate reactants at 25 °C, in kJ/mol", "methods_and_checks": ["Each cluster is a free molecule, whose name gives the bond that breaks after a dash, or as atoms 1 and 2 of its SMILES, and one step's rate isn't a film's etch rate. The functionals' values are def2-TZVPD single points by PySCF 2.15.1, in SMD water unless another continuum is named, on B3LYP-D4's structures, which a learned potential proposed, and with B3LYP-D4's vibrations. Any CCSD(T) is Psi4 1.11's DLPNO, with MP2's correction to the basis limit and ωB97M-V's solvation. The separate reactants are the cluster alone, and the etchant with its waters, each at 1 mol/L but for water, which is pure. Every method's barrier is along the path whose top is the lowest found by ωB97M-V, though it may start from a minimum beside that path, and every method's highest free energy is on that same path, which needn't be the lowest by the other methods. These calculations missed their check against measurements. ωB97M-V's barriers are 13 kJ/mol (17%) off on average for molecules in water, and order 49 of 53 clearly different pairs rightly, but its differences are about as far off as the measured ones are large. Against films' etch rates it's 27 kJ/mol (30%) off for Si, Ge and their compounds, and 44 (54%) too low for metals' oxides. It orders only 24 of 35 clear pairs of films rightly, and wrongly makes nitride faster than silica in dilute HF, and Ge slower than Si in H₂O₂."], "members": [{"member": "Ge(OH)₃–OSiH₃", "ωB97M-V": 42.8, "PBE0-D3(BJ)": 43.2, "r²SCAN-D4": 30.4, "LC-ωPBE-D3(BJ)": 52.6, "CCSD(T)": 54.3, "ωB97M-V in C-PCM": 32.8}, {"member": "Ge(OH)₂F–OSiH₃", "ωB97M-V": 24.0, "PBE0-D3(BJ)": 29.7, "r²SCAN-D4": 12.5, "LC-ωPBE-D3(BJ)": 36.2, "ωB97M-V in C-PCM": 18.1}, {"member": "Ge(OH)F₂–OSiH₃", "ωB97M-V": 30.8, "PBE0-D3(BJ)": 25.3, "r²SCAN-D4": 17.4, "LC-ωPBE-D3(BJ)": 33.6, "ωB97M-V in C-PCM": 23.5}, {"member": "GeF₃–OSiH₃", "ωB97M-V": 37.3, "PBE0-D3(BJ)": 37.9, "r²SCAN-D4": 30.7, "LC-ωPBE-D3(BJ)": 41.4, "ωB97M-V in C-PCM": 36.6}], "agreement": {"margin": 4.0, "all methods": {"on_each_member's_sign": {"agree": 4, "disagree": 0}, "on_each_pair's_order": {"agree": 4, "disagree": 1, "too_close_to_tell": 1}}, "PBE0-D3(BJ) against ωB97M-V": {"on_each_member's_sign": {"agree": 4, "disagree": 0}, "on_each_pair's_order": {"agree": 5, "disagree": 1}, "mean_difference": 0.3, "mean_absolute_difference_as_percent_of_the_mean_size": 9.0, "mean_absolute_difference_in_changes_between_members_as_percent_of_their_mean_size": 53.7}, "r²SCAN-D4 against ωB97M-V": {"on_each_member's_sign": {"agree": 4, "disagree": 0}, "on_each_pair's_order": {"agree": 5, "disagree": 0, "too_close_to_tell": 1}, "mean_difference": -11.0, "mean_absolute_difference_as_percent_of_the_mean_size": 32.5, "mean_absolute_difference_in_changes_between_members_as_percent_of_their_mean_size": 33.9}, "LC-ωPBE-D3(BJ) against ωB97M-V": {"on_each_member's_sign": {"agree": 4, "disagree": 0}, "on_each_pair's_order": {"agree": 5, "disagree": 0, "too_close_to_tell": 1}, "mean_difference": 7.23, "mean_absolute_difference_as_percent_of_the_mean_size": 21.4, "mean_absolute_difference_in_changes_between_members_as_percent_of_their_mean_size": 53.9}, "ωB97M-V in C-PCM against ωB97M-V": {"on_each_member's_sign": {"agree": 4, "disagree": 0}, "on_each_pair's_order": {"agree": 5, "disagree": 0, "too_close_to_tell": 1}, "mean_difference": -5.97, "mean_absolute_difference_as_percent_of_the_mean_size": 17.7, "mean_absolute_difference_in_changes_between_members_as_percent_of_their_mean_size": 46.6}}}]}